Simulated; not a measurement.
{"formula": "GaZrF5", "space_group": "P2_1/c", "property": "infrared spectrum", "method": {"name": "r²SCAN, from the harmonic vibrations at Γ and the Born charges", "program": "dft", "known_error": "In our tests of r²SCAN on 200 measured infrared and Raman lines of 41 crystals, half of the frequencies were within 1.6% and nine in ten within 7%, soft ones worst, but no intensity was compared with a measurement."}, "notes": ["By symmetry, the optical modes are 21Ag + 21Bg, seen in Raman spectra alone; and 20Au + 19Bu, seen in infrared spectra alone.", "Only a few kinds of bond are examined in naming a mode's motion, so it may also stretch others.", "The lines are at their harmonic, transverse frequencies. Stability away from Γ wasn't calculated. Intensities are areas, averaged over directions and for a mole of the formula as it's written. A relative one has the largest as 100, and is null where symmetry forbids the line. Brackets give the direction of the field that is absorbed. Only the main shares of the kinetic energy are given.", "The remaining notes are on the crystal's structure and ground state.", "The gap of a halide in r²SCAN is typically 25 to 35% too narrow, by our tests."], "caution": "The crystal's structure or ground state is in some doubt; see the notes after the results.", "values": {"infrared_active_lines": 39, "strongest_line_cm-1": 418, "its_intensity_km_per_mol": 667, "total_intensity_km_per_mol": 3063, "highest_polar_longitudinal_frequency_cm-1": 593, "lines": [{"frequency_cm-1": 36, "symmetry": "Bg", "relative_intensity": null, "raman_active": true, "kinetic_energy": "F 55%, Ga 27%, Zr 18%"}, {"frequency_cm-1": 44, "symmetry": "Au (∥ b)", "relative_intensity": 2, "raman_active": false, "kinetic_energy": "Ga 83%, F 17%"}, {"frequency_cm-1": 48, "symmetry": "Ag", "relative_intensity": null, "raman_active": true, "kinetic_energy": "Ga 75%, F 19%"}, {"frequency_cm-1": 49, "symmetry": "Bu (⊥ b)", "relative_intensity": 3, "raman_active": false, "kinetic_energy": "Ga 71%"}, {"frequency_cm-1": 57, "symmetry": "Ag", "relative_intensity": null, "raman_active": true, "kinetic_energy": "F 61%, Ga 23%, Zr 16%"}, {"frequency_cm-1": 63, "symmetry": "Bg", "relative_intensity": null, "raman_active": true, "kinetic_energy": "Ga 75%, F 23%"}, {"frequency_cm-1": 64, "symmetry": "Au (∥ b)", "relative_intensity": 0, "raman_active": false, "kinetic_energy": "Ga 72%, F 23%"}, {"frequency_cm-1": 66, "symmetry": "Au (∥ b)", "relative_intensity": 3, "raman_active": false, "kinetic_energy": "F 81%, Ga 16%"}, {"frequency_cm-1": 69, "symmetry": "Ag", "relative_intensity": null, "raman_active": true, "kinetic_energy": "Ga 77%, F 20%"}, {"frequency_cm-1": 76, "symmetry": "Bg", "relative_intensity": null, "raman_active": true, "kinetic_energy": "Ga 86%"}, {"frequency_cm-1": 82, "symmetry": "Ag", "relative_intensity": null, "raman_active": true, "kinetic_energy": "Ga 68%, F 27%"}, {"frequency_cm-1": 85, "symmetry": "Au (∥ b)", "relative_intensity": 2, "raman_active": false, "kinetic_energy": "Ga 54%, F 30%, Zr 17%"}, {"frequency_cm-1": 88, "symmetry": "Bu (⊥ b)", "relative_intensity": 24, "raman_active": false, "kinetic_energy": "Ga 63%, F 34%"}, {"frequency_cm-1": 94, "symmetry": "Bg", "relative_intensity": null, "raman_active": true, "kinetic_energy": "F 82%"}, {"frequency_cm-1": 98, "symmetry": "Ag", "relative_intensity": null, "raman_active": true, "kinetic_energy": "F 81%, Ga 17%"}, {"frequency_cm-1": 99, "symmetry": "Bu (⊥ b)", "relative_intensity": 4, "raman_active": false, "kinetic_energy": "Ga 77%, F 21%"}, {"frequency_cm-1": 104, "symmetry": "Bg", "relative_intensity": null, "raman_active": true, "kinetic_energy": "Ga 60%, F 37%"}, {"frequency_cm-1": 121, "symmetry": "Au (∥ b)", "relative_intensity": 0, "raman_active": false, "kinetic_energy": "F 79%"}, {"frequency_cm-1": 129, "symmetry": "Bu (⊥ b)", "relative_intensity": 1, "raman_active": false, "kinetic_energy": "F 90%"}, {"frequency_cm-1": 135, "symmetry": "Au (∥ b)", "relative_intensity": 5, "raman_active": false, "kinetic_energy": "F 55%, Zr 29%, Ga 15%"}, {"frequency_cm-1": 143, "symmetry": "Ag", "relative_intensity": null, "raman_active": true, "kinetic_energy": "F 58%, Zr 28%"}, {"frequency_cm-1": 146, "symmetry": "Au (∥ b)", "relative_intensity": 13, "raman_active": false, "kinetic_energy": "F 73%, Zr 17%"}, {"frequency_cm-1": 160, "symmetry": "Ag", "relative_intensity": null, "raman_active": true, "kinetic_energy": "Zr 51%, F 41%"}, {"frequency_cm-1": 161, "symmetry": "Bg", "relative_intensity": null, "raman_active": true, "kinetic_energy": "F 82%"}, {"frequency_cm-1": 164, "symmetry": "Bu (⊥ b)", "relative_intensity": 5, "raman_active": false, "kinetic_energy": "F 71%, Zr 27%"}, {"frequency_cm-1": 172, "symmetry": "Ag", "relative_intensity": null, "raman_active": true, "kinetic_energy": "F 76%, Zr 19%"}, {"frequency_cm-1": 178, "symmetry": "Bu (⊥ b)", "relative_intensity": 17, "raman_active": false, "kinetic_energy": "F 93%"}, {"frequency_cm-1": 179, "symmetry": "Au (∥ b)", "relative_intensity": 1, "raman_active": false, "kinetic_energy": "F 76%, Zr 16%"}, {"frequency_cm-1": 186, "symmetry": "Bg", "relative_intensity": null, "raman_active": true, "kinetic_energy": "F 80%, Zr 16%"}, {"frequency_cm-1": 188, "symmetry": "Ag", "relative_intensity": null, "raman_active": true, "kinetic_energy": "F 78%, Zr 22%"}, {"frequency_cm-1": 188, "symmetry": "Bu (⊥ b)", "relative_intensity": 14, "raman_active": false, "kinetic_energy": "F 86%"}, {"frequency_cm-1": 190, "symmetry": "Ag", "relative_intensity": null, "raman_active": true, "kinetic_energy": "F 88%"}, {"frequency_cm-1": 198, "symmetry": "Bg", "relative_intensity": null, "raman_active": true, "kinetic_energy": "F 83%"}, {"frequency_cm-1": 208, "symmetry": "Ag", "relative_intensity": null, "raman_active": true, "kinetic_energy": "F 66%, Zr 28%"}, {"frequency_cm-1": 210, "symmetry": "Bu (⊥ b)", "relative_intensity": 4, "raman_active": false, "kinetic_energy": "F 91%"}, {"frequency_cm-1": 211, "symmetry": "Au (∥ b)", "relative_intensity": 59, "raman_active": false, "kinetic_energy": "F 68%, Zr 32%"}, {"frequency_cm-1": 213, "symmetry": "Bu (⊥ b)", "relative_intensity": 24, "raman_active": false, "kinetic_energy": "F 75%, Zr 21%"}, {"frequency_cm-1": 226, "symmetry": "Bg", "relative_intensity": null, "raman_active": true, "kinetic_energy": "F 53%, Zr 43%"}, {"frequency_cm-1": 231, "symmetry": "Ag", "relative_intensity": null, "raman_active": true, "kinetic_energy": "F 95%"}, {"frequency_cm-1": 233, "symmetry": "Bg", "relative_intensity": null, "raman_active": true, "kinetic_energy": "F 82%, Zr 18%"}, {"frequency_cm-1": 244, "symmetry": "Ag", "relative_intensity": null, "raman_active": true, "kinetic_energy": "Zr 50%, F 49%"}, {"frequency_cm-1": 246, "symmetry": "Au (∥ b)", "relative_intensity": 0, "raman_active": false, "kinetic_energy": "F 98%"}, {"frequency_cm-1": 249, "symmetry": "Au (∥ b)", "relative_intensity": 0, "raman_active": false, "kinetic_energy": "F 98%"}, {"frequency_cm-1": 250, "symmetry": "Bg", "relative_intensity": null, "raman_active": true, "kinetic_energy": "F 82%"}, {"frequency_cm-1": 251, "symmetry": "Bu (⊥ b)", "relative_intensity": 0, "raman_active": false, "kinetic_energy": "F 93%"}, {"frequency_cm-1": 267, "symmetry": "Au (∥ b)", "relative_intensity": 0, "raman_active": false, "kinetic_energy": "F 93%"}, {"frequency_cm-1": 272, "symmetry": "Bg", "relative_intensity": null, "raman_active": true, "kinetic_energy": "F 68%, Zr 25%"}, {"frequency_cm-1": 278, "symmetry": "Bu (⊥ b)", "relative_intensity": 14, "raman_active": false, "kinetic_energy": "F 68%, Zr 31%"}, {"frequency_cm-1": 284, "symmetry": "Bu (⊥ b)", "relative_intensity": 6, "raman_active": false, "kinetic_energy": "F 82%, Zr 17%"}, {"frequency_cm-1": 288, "symmetry": "Ag", "relative_intensity": null, "raman_active": true, "kinetic_energy": "F 91%"}, {"frequency_cm-1": 291, "symmetry": "Bg", "relative_intensity": null, "raman_active": true, "kinetic_energy": "F 98%", "motion": "stretches Zr–F"}, {"frequency_cm-1": 294, "symmetry": "Au (∥ b)", "relative_intensity": 5, "raman_active": false, "kinetic_energy": "F 73%, Zr 26%"}, {"frequency_cm-1": 304, "symmetry": "Bg", "relative_intensity": null, "raman_active": true, "kinetic_energy": "F 86%"}, {"frequency_cm-1": 305, "symmetry": "Au (∥ b)", "relative_intensity": 8, "raman_active": false, "kinetic_energy": "F 67%, Zr 33%", "motion": "stretches Zr–F"}, {"frequency_cm-1": 309, "symmetry": "Bu (⊥ b)", "relative_intensity": 1, "raman_active": false, "kinetic_energy": "F 84%"}, {"frequency_cm-1": 320, "symmetry": "Bg", "relative_intensity": null, "raman_active": true, "kinetic_energy": "F 74%, Zr 25%"}, {"frequency_cm-1": 341, "symmetry": "Bu (⊥ b)", "relative_intensity": 1, "raman_active": false, "kinetic_energy": "F 99%", "motion": "stretches Zr–F"}, {"frequency_cm-1": 349, "symmetry": "Au (∥ b)", "relative_intensity": 0, "raman_active": false, "kinetic_energy": "F 99%"}, {"frequency_cm-1": 366, "symmetry": "Ag", "relative_intensity": null, "raman_active": true, "kinetic_energy": "F 99%", "motion": "stretches Zr–F"}, {"frequency_cm-1": 368, "symmetry": "Bu (⊥ b)", "relative_intensity": 11, "raman_active": false, "kinetic_energy": "F 87%", "motion": "stretches Zr–F"}, {"frequency_cm-1": 370, "symmetry": "Au (∥ b)", "relative_intensity": 11, "raman_active": false, "kinetic_energy": "F 86%", "motion": "stretches Zr–F"}, {"frequency_cm-1": 377, "symmetry": "Bg", "relative_intensity": null, "raman_active": true, "kinetic_energy": "F 96%", "motion": "stretches Zr–F"}, {"frequency_cm-1": 386, "symmetry": "Ag", "relative_intensity": null, "raman_active": true, "kinetic_energy": "F 96%", "motion": "stretches Zr–F"}, {"frequency_cm-1": 398, "symmetry": "Ag", "relative_intensity": null, "raman_active": true, "kinetic_energy": "F 93%", "motion": "stretches Zr–F"}, {"frequency_cm-1": 407, "symmetry": "Bg", "relative_intensity": null, "raman_active": true, "kinetic_energy": "F 91%", "motion": "stretches Zr–F"}, {"frequency_cm-1": 413, "symmetry": "Ag", "relative_intensity": null, "raman_active": true, "kinetic_energy": "F 78%, Zr 22%", "motion": "stretches Zr–F"}, {"frequency_cm-1": 415, "symmetry": "Bg", "relative_intensity": null, "raman_active": true, "kinetic_energy": "F 70%, Zr 28%", "motion": "stretches Zr–F"}, {"frequency_cm-1": 418, "symmetry": "Bu (⊥ b)", "relative_intensity": 100, "raman_active": false, "kinetic_energy": "F 58%, Zr 40%", "motion": "stretches Zr–F"}, {"frequency_cm-1": 420, "symmetry": "Au (∥ b)", "relative_intensity": 0, "raman_active": false, "kinetic_energy": "F 65%, Zr 34%", "motion": "stretches Zr–F"}, {"frequency_cm-1": 429, "symmetry": "Au (∥ b)", "relative_intensity": 0, "raman_active": false, "kinetic_energy": "F 92%", "motion": "stretches Zr–F"}, {"frequency_cm-1": 434, "symmetry": "Bu (⊥ b)", "relative_intensity": 14, "raman_active": false, "kinetic_energy": "F 91%", "motion": "stretches Zr–F"}, {"frequency_cm-1": 445, "symmetry": "Ag", "relative_intensity": null, "raman_active": true, "kinetic_energy": "F 94%", "motion": "stretches Zr–F"}, {"frequency_cm-1": 445, "symmetry": "Bg", "relative_intensity": null, "raman_active": true, "kinetic_energy": "F 77%, Zr 23%", "motion": "stretches Zr–F"}, {"frequency_cm-1": 451, "symmetry": "Au (∥ b)", "relative_intensity": 50, "raman_active": false, "kinetic_energy": "F 95%", "motion": "stretches Zr–F"}, {"frequency_cm-1": 457, "symmetry": "Bu (⊥ b)", "relative_intensity": 51, "raman_active": false, "kinetic_energy": "F 94%", "motion": "stretches Zr–F"}, {"frequency_cm-1": 459, "symmetry": "Ag", "relative_intensity": null, "raman_active": true, "kinetic_energy": "F 92%", "motion": "stretches Zr–F"}, {"frequency_cm-1": 469, "symmetry": "Bg", "relative_intensity": null, "raman_active": true, "kinetic_energy": "F 73%, Zr 26%", "motion": "stretches Zr–F"}, {"frequency_cm-1": 484, "symmetry": "Ag", "relative_intensity": null, "raman_active": true, "kinetic_energy": "F 98%", "motion": "stretches Zr–F"}, {"frequency_cm-1": 574, "symmetry": "Bu (⊥ b)", "relative_intensity": 0, "raman_active": false, "kinetic_energy": "F 95%", "motion": "stretches Zr–F"}, {"frequency_cm-1": 578, "symmetry": "Au (∥ b)", "relative_intensity": 3, "raman_active": false, "kinetic_energy": "F 97%", "motion": "stretches Zr–F"}, {"frequency_cm-1": 616, "symmetry": "Bg", "relative_intensity": null, "raman_active": true, "kinetic_energy": "F 99%", "motion": "stretches Zr–F"}]}, "structure": {"cell": {"a": 6.698, "b": 8.001, "c": 7.87, "beta": 108.39}, "sites": [["Ga", "4e", 0.0295, 0.0984, 0.3353], ["Zr", "4e", 0.4911, 0.6607, 0.6622], ["F", "4e", 0.1843, 0.7084, 0.6405], ["F", "4e", 0.2017, 0.2236, 0.715], ["F", "4e", 0.3118, -0.002, 0.9516], ["F", "4e", 0.4816, 0.5632, 0.2054], ["F", "4e", 0.4983, 0.213, 0.5628]], "relaxed_in": "r²SCAN", "starting_structure": "a guess, made by putting other elements into another crystal's structure, and relaxing or resizing it with learned potentials"}, "ground_state": {"method": "r²SCAN", "program": "dft", "energy_above_hull_meV_per_atom": 90, "magnetic_order": "none"}, "notes_on_the_results": {"notes": ["The Born charges, as means over directions and each element's atoms, are 1.80 for Ga, 5.20 for Zr and −1.40 for F. A line's dipole needn't follow from the mean Born charges, since their principal values run from 1.25 to 2.21 for Ga and from −2.80 to −0.60 for F.", "The remaining notes are on the crystal's structure and ground state.", "The crystal's relaxation moved far from the starting structure."]}, "run_times": {"this_property": ["r²SCAN DFPT Γ-point phonons, permittivity and Born charges with their ground state (28 atoms, 24 k-points, further k-points of its own for the field's response): 1.9 min on 16 vCPUs (Intel Xeon)."]}}